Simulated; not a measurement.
{"formula": "Na(H2SO4)3(HSO4)", "space_group": "P1", "property": "effective masses", "method": {"name": "r²SCAN+rVV10 without spin–orbit coupling or phonons, as the bare bands' conductivity masses, averaged over each edge's carriers at 300 K", "program": "The DFT code and BoltzTraP2 26.3.1", "known_error": "We have no test on bands as narrow as its holes', whose masses depend strongly on the functional, and whose real carriers often hop as small polarons, while in our tests the electrons' masses of 12 semiconductors were 8% off HSE06's."}, "notes": ["A carrier's mass is the harmonic mean over directions.", "The distance to the next band is the least at one k-point, among the states within 0.1 eV of the edge.", "A density-of-states mass gives the effective density of states at 300 K, and can lie under the conductivity mass where a band isn't parabolic.", "Values are capped at 50 mₑ. A heavier mass is only rough, and the interpolation's noise can make it far too light.", "Coordinates of k are in the reciprocal axes of the conventional cell.", "The remaining notes are on the crystal's structure and ground state.", "The gap in r²SCAN+rVV10 is typically 20 to 30% too narrow, by our tests."], "structure": {"cell": {"a": 5.088, "b": 7.345, "c": 8.357, "alpha": 81.47, "beta": 84.16, "gamma": 78.9}, "sites": [["Na", "1a", -0.0113, 0.0014, -0.0006], ["H", "1a", 0.07, 0.4837, 0.8181], ["H", "1a", 0.3256, 0.5546, 0.3388], ["H", "1a", 0.4074, 0.9518, 0.705], ["H", "1a", 0.566, 0.0607, 0.2837], ["H", "1a", 0.642, 0.4438, 0.6444], ["H", "1a", 0.9058, 0.5136, 0.1788], ["H", "1a", 0.9801, 0.9833, 0.4976], ["S", "1a", 0.1817, 0.2216, 0.3306], ["S", "1a", 0.4306, 0.2815, 0.8229], ["S", "1a", 0.5476, 0.7192, 0.1667], ["S", "1a", 0.7884, 0.7816, 0.6662], ["O", "1a", 0.1043, 0.1412, 0.1995], ["O", "1a", 0.0719, 0.1458, 0.4909], ["O", "1a", 0.1186, 0.4279, 0.3112], ["O", "1a", 0.2238, 0.4407, 0.8883], ["O", "1a", 0.2981, 0.1276, 0.8098], ["O", "1a", 0.3332, 0.755, 0.0622], ["O", "1a", 0.455, 0.6427, 0.3414], ["O", "1a", 0.4946, 0.1783, 0.3313], ["O", "1a", 0.4803, 0.8333, 0.6572], ["O", "1a", 0.513, 0.3565, 0.6457], ["O", "1a", 0.651, 0.2483, 0.9223], ["O", "1a", 0.6784, 0.8725, 0.1844], ["O", "1a", 0.7572, 0.5606, 0.1034], ["O", "1a", 0.8469, 0.5776, 0.6828], ["O", "1a", 0.9107, 0.8518, 0.502], ["O", "1a", 0.87, 0.8656, 0.7927]], "relaxed_in": "r²SCAN+rVV10", "starting_structure": "a guess, made by putting other elements into another crystal's structure, and relaxing or resizing it with learned potentials"}, "values": {"electron_mass_mₑ": 0.57, "electron_masses_by_direction_mₑ": {"at 12° from the normal to the ac plane": 0.54, "at 14° from a": 0.57, "at 13° from c": 0.59}, "electron_mass_within_layers_mₑ": 0.58, "electron_density_of_states_mass_mₑ": 0.56, "effective_density_of_conduction_states_at_300_K_per_cm3": 1.1e+19, "conduction_bottom_at": "Γ", "distance_to_the_next_conduction_band_eV": 1.62, "hole_mass_mₑ": "over 50", "hole_masses_by_direction_mₑ": {"at 11° from the normal to the ac plane": "over 50", "at 15° from c": "over 50", "at 18° from a": "over 50"}, "hole_mass_within_layers_mₑ": "over 50", "hole_density_of_states_mass_mₑ": 23, "effective_density_of_valence_states_at_300_K_per_cm3": 2.7e+21, "valence_top_at": "near k = (0.2, −0.29, 0.01)", "distance_to_the_next_valence_band_eV": 0.06}, "ground_state": {"method": "r²SCAN+rVV10", "program": "dft", "energy_above_hull_meV_per_atom": 0, "magnetic_order": "none"}, "notes_on_the_results": {"notes": ["Holes, whose edge lies at a point near k = (0.2, −0.29, 0.01): 68 mₑ at 11° from the normal to the ac plane, 75 at 15° from c and 130 at 18° from a, with a harmonic mean of 83. Within the layers the mass runs from 75 mₑ at 12° from c to 130 at 16° from the normal to the bc plane, with a harmonic mean of 94. Their density-of-states mass, with all bands and valleys, is 22.6 mₑ. At the edge's own wavevector, the next band lies 0.15 eV lower. Among the states within 0.1 eV of the edge, that vertical distance falls to about 0.06 eV."]}, "run_times": {"this_property": ["r²SCAN+rVV10 single point with band energies, 6 runs (28 atoms, 30 k-points): from 5 s (bands at 1 k-point) to 42 s (bands at 320 k-points) on 16 vCPUs (AMD EPYC), summing to 2.3 min.", "BoltzTraP2, band interpolation and Boltzmann transport (28 atoms, 4 bands, 422 irreducible k-points): 6 s on 4 vCPUs (Intel Xeon).", "Together these used 37 vCPU-minutes."]}}